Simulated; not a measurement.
{"property": "binding of a point defect to a dislocation", "host": "Ir", "host_structure": "fcc", "dislocation": "1/2⟨110⟩ 60° dislocation", "burgers_vector": "1/2⟨110⟩, 2.71 Å long", "line": "⟨110⟩", "glide_plane": "{111}", "defect": "Ti in place of Ir", "series": ["Substitutes for Ir, and its vacancy, at the 1/2⟨110⟩ 60° dislocation in Ir, by defect", "Ti in place of Ir at the dislocations of Ir, by dislocation", "Substitutional Ti at the 1/2⟨110⟩ 60° dislocation in fcc elements, by host"], "definition": "The defect's energy in the perfect crystal less that at its best place found at the core, each over the same cell without it, so that a positive value means attraction. The defect is defined by the atoms added and removed, and may take any shape.", "cell": "A periodic cell of 630 atoms, 8.1 Å long along the line, has two straight dislocations of opposite sign. Each lies 24 Å from the nearest other, and the cell was strained to cancel its mean normal stresses across the line, which leaves shear stresses of up to 2.5 GPa. Like dislocations repeat every 41 Å on a glide plane, which makes a split or spread core narrower than a lone one. One dislocation takes the defect.", "method": "Plane-wave PAW DFT in our DFT code, at 0 K, with no vibrations or spin–orbit coupling. Every run has a cutoff of 330 eV (the middle of its fade, and below the program's default for many elements), with our DFT code's larger frozen core for Ir, and Gaussian smearing of 0.25 eV. PBEsol relaxed the structures, at its own lattice. The values in r²SCAN and RPBE are single points on those, scaled to each one's own volume. Each supercell's energy follows our DFT code's search for lower electronic states, magnetic ones included. The reference is a perfect supercell of 243 atoms with the same length along the line. Forces are under 0.02 eV/Å, with the atoms over 11 Å across the line from the defect held, on a 1×1×2 k-mesh that is shifted by a quarter step. Half-shifted meshes of 2×2×8 and 3×3×8 in the two cells, run from the same moments with no new search, change PBEsol's binding by +0.03 eV, which is added to each method's value. They also decide between places within 0.08 eV.", "search": "At the core the learned potential PET-MAD made 42 relaxations, from unlike sites and from random leaps. DFT relaxed 6 structures: the lowest of those and some sites picked for their strain or bonding. The perfect crystal was searched likewise, with 1 in DFT.", "known_errors": "This kind of calculation narrowly missed its check against measurements. r²SCAN gave 9 of 13 bindings within a factor of 1.5 (median error 18%), while H in Al, N in Fe, O in Ta and Ag in Al were 36 to 70% too weak. Differences between like cases had 13 of 16 signs right, but a median error of 53%, where 50% was allowed. That covers only the hosts Al, Fe, Ni, Cu, Ag, Ta and W. In a test with embedded-atom potentials, this cell bound a vacancy 15% more strongly in Al and 26% more strongly in Cu than a cell over twice as wide. In 5 DFT repeats, a line at least half as long again changed the binding by 0.015 eV (3%) on average. In 11 random cases, a search twice as wide and from another seed changed none by over 0.03 eV (3%). On nine bindings in Al, Cu, Mo and W, eight of them in smaller cells, r²SCAN in VASP differed by 0.012 eV (2%) on average, and by at most 0.035 eV (9%). On 27 in Al, Nb and Ta it differed by 0.029 eV (4%) on average, and most for Fe, whose moments differed too: by 0.12 eV (14%) in Ta, and by 0.23 eV in Nb, where our DFT code found no binding. In 58 tests of r²SCAN, PBEsol and RPBE on small cells, these settings gave forces within 0.5% of those at 600 eV with the default cores.", "binding_energy_eV": {"PBEsol": 0.47, "r²SCAN": 0.54, "RPBE": 0.46}, "agreement": "All find attraction. They span 0.08 eV, or 16% of their mean size.", "by_place": {"about": "PBEsol's binding at each unlike place that it relaxed, on the relaxations' mesh, plus the finer meshes' change of the best place's binding. So the other rows can be 0.1 eV off.", "columns": ["x from the core's middle (Å)", "y", "the clean site's volume (% over the crystal's)", "nearest atoms", "binding (eV)"], "rows": [[1.7, 1.3, 4.3, "12 Ir at 2.58–2.84 Å", 0.47], [-0.8, 1.3, 5.9, "12 Ir at 2.58–2.88 Å", 0.45], [-3.3, 1.3, 8.2, "13 Ir at 2.60–3.19 Å", 0.4], [-2.7, -3.2, -3.2, "12 Ir at 2.59–2.74 Å", 0.09], [0.2, -12.1, -0.2, "12 Ir at 2.67–2.71 Å", 0.05, "between the dislocations"], [-3.5, -0.9, -2.1, "11 Ir at 2.56–2.80 Å", -0.11]]}, "structures_in_PBEsol": {"about": "Of the main states. Atoms are given in Å from the guest, with z along the line, and at the core y normal to {111}. The crystal's nearest neighbours are 2.71 Å apart. A Löwdin charge depends on its basis, and suits only a comparison of the two places.", "clean_core": {"atoms_unlike_the_crystal's_by_common_neighbour_analysis_in_2.71_ang_of_line": {"hcp": 7, "other": 3}}, "at_the_core": {"ang_from_the_core's_middle": 2.1, "side": "away from the extra half-plane (stretched)", "clean_site's_Voronoi_volume_percent_over_the_crystal's": 4.3, "nearest_atoms": "12 Ir at 2.58–2.84 Å", "ang_off_its_site": 0.06, "host_atoms_that_moved_over_0.3_bonds": 0, "Lowdin_charge_e": 0.31, "moment_added_to_the_cell_muB": 0.0, "atoms": ["Ti 0.00 0.00 0.00", "Ir -0.69 -2.19 1.19", "Ir 1.48 2.20 0.14", "Ir -0.93 2.18 -1.21", "Ir -0.01 0.04 -2.67", "Ir -0.01 0.02 2.67", "Ir 1.59 -2.17 -0.27", "Ir 2.42 0.09 -1.34", "Ir -0.69 -2.20 -1.53", "Ir -0.93 2.18 1.47", "Ir -2.48 -0.01 1.33", "Ir 2.44 0.08 1.41", "Ir -2.49 0.00 -1.37", "Ir 1.58 -2.20 2.43", "Ir -2.91 -2.28 -0.13", "Ir 1.50 2.23 -2.55", "Ir 1.49 2.22 2.84", "Ir 1.57 -2.19 -2.97", "Ir -3.38 2.16 0.09"]}, "in_the_perfect_crystal": {"nearest_atoms": "12 Ir at 2.67–2.70 Å", "ang_off_its_site": 0.0, "host_atoms_that_moved_over_0.3_bonds": 0, "Lowdin_charge_e": 0.27, "moment_added_to_the_cell_muB": 0.0, "atoms": ["Ti 0.00 0.00 0.00", "Ir 0.00 0.00 -2.67", "Ir 0.00 0.00 2.67", "Ir -1.56 -2.20 0.00", "Ir 0.78 -2.20 -1.35", "Ir -2.34 0.00 -1.34", "Ir 1.56 2.20 0.00", "Ir 2.34 0.00 1.35", "Ir -0.78 2.20 1.35", "Ir 0.78 -2.20 1.35", "Ir -0.78 2.21 -1.35", "Ir 2.34 0.00 -1.35", "Ir -2.34 0.00 1.35", "Ir -1.56 -2.20 -2.70", "Ir 1.56 2.20 2.70", "Ir -1.56 -2.20 2.71", "Ir 1.56 2.20 -2.71", "Ir 3.12 -2.21 0.00", "Ir -3.12 2.21 0.00"]}}, "run_times": ["PBEsol relaxation of the host alone in the dipole's cell, with a search for lower electronic states, in our DFT code (630 atoms): 256 s on one H200.", "a search of a defect's sites and shapes, with the learned potential PET-MAD, 2 runs (243 to 630 atoms): 93 to 208 s each on 16 vCPUs (AMD EPYC).", "PBEsol relaxation of the defect in the dipole's cell, with a search for lower electronic states, in our DFT code, 5 runs (630 atoms): 198 to 228 s each on one H100.", "PBEsol relaxation of the defect in the dipole's cell, with a search for lower electronic states, in our DFT code (630 atoms): 210 s on one H200.", "PBEsol single point of the host alone in the dipole's cell, on a finer mesh, in our DFT code, 2 runs (630 atoms): 245 to 369 s each on one H200.", "PBEsol single point of the defect in the dipole's cell, on a finer mesh, in our DFT code, 5 runs (630 atoms): 345 to 1,025 s each on one H100.", "PBEsol single point of the defect in the dipole's cell, on a finer mesh, in our DFT code, which lacked memory, which ended unfinished: 746 s on 32 vCPUs (AMD EPYC).", "r²SCAN single point of the defect in the dipole's cell, with a search for lower electronic states, in our DFT code (630 atoms): 294 s on one H100.", "r²SCAN single point of the host alone in the dipole's cell, with a search for lower electronic states, in our DFT code (630 atoms): 294 s on one H200.", "RPBE single point of the defect in the dipole's cell, with a search for lower electronic states, in our DFT code (630 atoms): 178 s on one H100.", "RPBE single point of the host alone in the dipole's cell, with a search for lower electronic states, in our DFT code (630 atoms): 198 s on one H200.", "PBEsol relaxation of the host alone in the perfect supercell, with a search for lower electronic states, in our DFT code (243 atoms): 751 s on 16 vCPUs (AMD EPYC).", "PBEsol relaxation of the defect in the perfect supercell, with a search for lower electronic states, in our DFT code (243 atoms): 848 s on 16 vCPUs (AMD EPYC).", "PBEsol single point of the host alone in the perfect supercell, on a finer mesh, in our DFT code (243 atoms): 41 s on one H200.", "PBEsol single point of the defect in the perfect supercell, on a finer mesh, in our DFT code (243 atoms): 41 s on one H200.", "r²SCAN single point of the defect in the perfect supercell, with a search for lower electronic states, in our DFT code (243 atoms): 1,128 s on 16 vCPUs (AMD EPYC).", "r²SCAN single point of the host alone in the perfect supercell, with a search for lower electronic states, in our DFT code (243 atoms): 1,219 s on 16 vCPUs (AMD EPYC).", "RPBE single point of the defect in the perfect supercell, with a search for lower electronic states, in our DFT code (243 atoms): 723 s on 16 vCPUs (AMD EPYC).", "RPBE single point of the host alone in the perfect supercell, with a search for lower electronic states, in our DFT code (243 atoms): 890 s on 16 vCPUs (AMD EPYC)."]}